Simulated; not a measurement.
{"material": "Pm-3m HoTl(110) on Pnma BiF₃(010)", "family": "metals on semiconductors and insulators", "design": {"substrate": "BiF3", "film": "HoTl", "fit": 1}, "method": "One abrupt interface between two stoichiometric slabs in vacuum, at 0 K, with the film strained to the substrate. Indices are on the axes of each space group's standard setting. Each crystal was relaxed beforehand in r²SCAN+rVV10 in VASP. The learned potential PET-MAD ranked its faces and endings, and with D3 chose the arrangement, and but for magnetic metals and some other magnets set the film's thinning and inner displacements and each slab's far face, which DFT holds as they are. r²SCAN+rVV10 in our DFT code (PAW, 480 eV, dipole correction) relaxed up to 6 Å on each side of the interface, and the same atoms of each slab alone, for up to three pairs of endings. The values are those of the pair with the highest work of separation less the cost of its two cuts, which is the potential's less what the bare slabs gain in DFT. Band edges are those of the unstrained bulk crystals in HSE06, plus any spin–orbit shift, lined up by the atoms' potentials in each slab's middle, and followed to the interface along any field there. The spin–orbit shifts of BiF₃ are HSE06's own, on that build. They're how far the whole zone's edges move, against the mean potential, when the coupling is turned on.", "check_against_measurements": {"summary": "The barriers were compared with published measurements on 249 pairs, whatever face was measured and with a pair's two barriers related by its measured gap, and were 0.45 eV off for electrons and 0.53 for holes (root mean square), with the largest misses on wide gaps. Their differences between two substrates under one metal beat predicting none, though for electrons only narrowly without the gaps of over 5 eV, but those between two metals on one substrate didn't: they were 0.44 eV off against 0.38, though 70% of those measured at 0.2 eV or more had the right sign. The works were compared with those of 62 pairs, mostly from liquid drops on ceramics or glass and then raised by 28% (the median by which the solid metals' calculated surface energies exceed their liquids' measured surface tensions), and were 0.76 J/m² too high on average, most of all on nitrides, SiC and diamond, and their differences were worse than predicting none (1.04 against 0.54 J/m²). The dipole is unchecked. Where two metals' barriers were calculated to differ by 0.65 eV or more, the measured difference was typically a third of that, so a ranking of metals is the calculation's, and may not hold in real contacts. The 25 electron barriers that were calculated at 0.6 eV or less, with 1.5 eV or more for holes, were 0.5 eV too low on average. About a fifth of the library was added after this comparison: most of its magnets, ordered alloys and semimetals, every crystal of over 24 atoms, and those with Pr, Nd or a noble gas. Eleven electron barriers with those metals, seven of them Cr's, were then 0.77 eV off, or 0.43 without Cr on BN, which was 2.2 eV too low. Three more were stopped unfinished.", "properties": {"electron barrier": {"bar": "missed, with an error in a change of substrate of 0.63 eV, against a bar of 0.40 and 1.31 for predicting no change", "least_change_taken_as_resolved": "0.65 eV"}, "hole barrier": {"bar": "missed, with an error in a change of substrate of 0.80 eV, against a bar of 0.40 and 1.71 for predicting no change", "least_change_taken_as_resolved": "0.8 eV"}}, "failed": {"a barrier's change between two metals on one substrate": "an error of 0.44 eV, against a bar of 0.40 and 0.38 for predicting no change", "work of separation": "an error in a change of 1.04 J/m², against a bar of 0.45 and 0.54 for predicting no change"}}, "known_limit": "Against measurements of liquid metals on crystals with a gap, this method's works of separation did worse than predicting no change. They are those of ideal, clean faces, and can be many times the measured ones, above all on diamond, SiC and nitrides. Where our DFT code holds a lanthanide's 4f shell in the core, it uses pslibrary's PAW files with an added f projector. That projector was set by agreement with VASP, so a repeat in VASP isn't wholly independent.", "warnings": ["The 4f electrons of Ho are held in the core, as for a trivalent atom, by pslibrary's PAW files with an added f projector that was set by agreement with VASP.", "Nothing tests how far the two crystals would react in time, or whether this interface could be grown. Other faces, endings or oxygen contents can give very different values."], "caution": "Some of these results are doubtful; see the notes after them.", "substrate": {"formula": "BiF3", "space_group": "Pnma", "lattice_lengths_A": [6.781, 7.146, 4.369], "face": "(010)", "cells_in_the_ending": 1, "outer_planes_before_relaxing": "F₂, Bi₂F₂ at 1.3 Å, F₂ at 2.6 Å", "on_the_relaxed_bare_face": "each element's outermost atom lies at a depth of 0.0 Å for F and 1.3 Å for Bi", "hse06_gap_eV": 5.42, "r2scan_rvv10_gap_without_spin_orbit_coupling_eV": 5.67, "spin_orbit_coupling_included": true, "bare_ionisation_energy_eV": 9.49, "bare_electron_affinity_eV": 4.07}, "film": {"formula": "HoTl", "space_group": "Pm-3m", "lattice_lengths_A": [3.731, 3.731, 3.731], "face": "(110)", "cells_in_the_ending": 1, "outer_planes_before_relaxing": "HoTl, HoTl at 2.6 Å", "on_the_relaxed_bare_face": "each element's outermost atom lies at a depth of 0.0 Å for Tl and 0.1 Å for Ho", "note": "The lattice lengths are the unstrained crystal's, and the bare levels the strained film's.", "bare_work_function_eV": 3.82}, "fit": "3 cells of HoTl(110) on 2 of BiF₃(010), with [1-11] along [100], in 59.3 Å² and 126 atoms; the film is strained by +4.9% and −4.4% in the plane and −0.1% along its normal", "values": {"electron_barrier_eV": 0.06, "hole_barrier_eV": 5.35, "work_of_separation_J_per_m2": 2.17, "shortest_distance_across_A": 2.12, "interface_dipole_eV": -0.32}, "standard_errors": {}, "definitions": {"electron_barrier_eV": "The substrate's conduction edge less the Fermi level.", "hole_barrier_eV": "The Fermi level less the substrate's valence edge.", "work_of_separation_J_per_m2": "The energy to part the interface into two relaxed slabs, with the film still strained.", "shortest_distance_across_A": "The shortest distance between an atom of the substrate and one of the film.", "interface_dipole_eV": "How far joining raises the film's levels against the substrate's, from where a common vacuum level puts them."}, "search": ["the learned potential PET-MAD, with D3's dispersion, relaxed 32 placings, and has a work of separation of 2.20 J/m² for this one", "BiF₃ ends, before relaxing and in one cell of its face, in F₂, Bi₂F₂ at 1.3 Å, F₂ at 2.6 Å", "HoTl ends, before relaxing and in one cell of its face, in HoTl, HoTl at 2.6 Å", "the potential has no spin, and was given Y in place of Ho"], "other_endings": [], "bonding": "shortest distance across 2.12 Å (Ho–F, the film's atom first); contacts within 1.17 times their covalent radii and 0.7 Å of both atoms' shortest: Ho–F 13.5 per nm² at 2.12–2.27 Å, Tl–Bi 1.7 per nm² at 3.28 Å", "structure": {"cell_A": [[0.0, 6.781, 0.0], [-8.739, 0.0, 0.0], [0.0, 0.0, 48.0]], "symbols": "F F Bi Bi F F F F F F Bi Bi F F F F F F Bi Bi F F F F F F Bi Bi F F F F F F Bi Bi F F F F F F Bi Bi F F F F F F Bi Bi F F F F F F Bi Bi F F F F F F Bi Bi F F F F F F Bi Bi F F F F F F Bi Bi F F F F F F Bi Bi F F F F Ho Tl Ho Tl Ho Tl Ho Tl Ho Tl Ho Tl Ho Tl Ho Tl Ho Tl Ho Tl Ho Tl Ho Tl Ho Tl Ho Tl Ho Tl", "substrate_atoms": 96, "positions_from_the_learned_potential_A": [[-1.69, 4.44, 6.86], [-0.5, 1.04, 6.86], [-0.41, 5.99, 8.14], [-1.79, 2.6, 8.15], [-4.06, 3.41, 8.2], [-2.49, 0.02, 8.2], [-0.46, 1.08, 9.48], [-1.73, 4.47, 9.48], [-3.96, 5.68, 10.46], [-2.6, 2.29, 10.45], [-4.08, 0.84, 11.76], [-2.49, 4.24, 11.76], [-0.3, 3.29, 11.76], [-1.88, 6.68, 11.76], [-2.61, 2.28, 13.07], [-3.94, 5.67, 13.07], [-1.76, 4.5, 14.04], [-0.43, 1.11, 14.04], [-0.3, 5.9, 15.34], [-1.89, 2.51, 15.34], [-4.07, 3.49, 15.34], [-2.48, 0.1, 15.34], [-0.43, 1.11, 16.64], [-1.76, 4.5, 16.64], [-3.94, 5.67, 17.62], [-2.61, 2.28, 17.62], [-4.07, 0.88, 18.92], [-2.48, 4.27, 18.92], [-0.3, 3.29, 18.92], [-1.88, 6.68, 18.92], [-2.61, 2.28, 20.22], [-3.94, 5.67, 20.22], [-1.76, 4.5, 21.19], [-0.43, 1.11, 21.19], [-0.26, 5.84, 22.45], [-1.91, 2.43, 22.36], [-4.11, 3.45, 22.19], [-2.37, 0.12, 22.45], [-0.27, 1.2, 23.74], [-2.21, 4.6, 23.67], [-4.16, 5.85, 24.92], [-3.69, 3.09, 25.78], [-4.54, 1.09, 25.99], [-2.22, 4.87, 25.86], [-1.01, 3.05, 25.38], [-2.33, 0.6, 26.07], [-2.88, 2.79, 28.72], [-3.91, 5.42, 27.62], [-6.06, 4.44, 6.86], [-4.87, 1.04, 6.86], [-4.78, 5.99, 8.14], [-6.16, 2.6, 8.15], [-8.43, 3.41, 8.2], [-6.86, 0.02, 8.2], [-4.82, 1.08, 9.48], [-6.1, 4.47, 9.48], [-8.33, 5.68, 10.46], [-6.97, 2.29, 10.45], [-8.44, 0.84, 11.76], [-6.86, 4.24, 11.76], [-4.67, 3.29, 11.76], [-6.25, 6.68, 11.76], [-6.98, 2.28, 13.07], [-8.31, 5.67, 13.07], [-6.13, 4.5, 14.04], [-4.8, 1.11, 14.04], [-4.66, 5.9, 15.34], [-6.26, 2.51, 15.34], [-8.44, 3.49, 15.34], [-6.85, 0.1, 15.34], [-4.8, 1.11, 16.64], [-6.13, 4.5, 16.64], [-8.31, 5.67, 17.62], [-6.98, 2.28, 17.62], [-8.44, 0.88, 18.92], [-6.85, 4.27, 18.92], [-4.67, 3.29, 18.92], [-6.25, 6.68, 18.92], [-6.98, 2.28, 20.22], [-8.31, 5.67, 20.22], [-6.13, 4.5, 21.19], [-4.8, 1.11, 21.19], [-4.66, 5.73, 22.46], [-6.24, 2.48, 22.43], [-8.5, 3.51, 22.49], [-6.75, 6.75, 22.59], [-4.38, 1.41, 23.84], [-6.02, 4.32, 23.72], [-0.24, 5.75, 24.98], [-6.66, 1.58, 25.02], [-8.64, 1.22, 26.0], [-7.41, 3.68, 27.64], [-5.29, 2.5, 27.87], [-7.02, 0.24, 27.45], [-0.78, 0.9, 28.67], [-0.52, 5.26, 27.69], [-4.92, 3.83, 41.01], [-4.92, 0.44, 41.14], [-3.46, 6.09, 38.35], [-6.37, 4.97, 38.34], [-4.92, 3.82, 35.68], [-4.92, 0.43, 35.68], [-3.53, 6.18, 33.12], [-6.42, 5.03, 32.62], [-4.58, 4.15, 29.16], [-5.05, 0.36, 30.48], [-7.84, 6.09, 41.01], [-7.83, 2.7, 41.14], [-6.37, 1.57, 38.35], [-0.55, 0.45, 38.34], [-7.83, 6.08, 35.68], [-7.83, 2.69, 35.68], [-6.44, 1.59, 33.01], [-0.51, 0.18, 32.9], [-7.9, 6.26, 29.29], [-7.68, 2.9, 30.5], [-2.01, 1.57, 41.01], [-2.01, 4.96, 41.14], [-0.55, 3.83, 38.35], [-3.46, 2.71, 38.34], [-2.01, 1.56, 35.68], [-2.01, 4.95, 35.68], [-0.54, 3.64, 33.1], [-3.6, 2.9, 32.84], [-2.05, 1.57, 30.31], [-1.86, 5.04, 30.7]], "relaxed_positions_A": [[-1.69, 4.44, 6.86], [-0.5, 1.04, 6.86], [-0.41, 5.99, 8.14], [-1.79, 2.6, 8.15], [-4.06, 3.41, 8.2], [-2.49, 0.02, 8.2], [-0.46, 1.08, 9.48], [-1.73, 4.47, 9.48], [-3.96, 5.68, 10.46], [-2.6, 2.29, 10.45], [-4.08, 0.84, 11.76], [-2.49, 4.24, 11.76], [-0.3, 3.29, 11.76], [-1.88, 6.68, 11.76], [-2.61, 2.28, 13.07], [-3.94, 5.67, 13.07], [-1.76, 4.5, 14.04], [-0.43, 1.11, 14.04], [-0.3, 5.9, 15.34], [-1.89, 2.51, 15.34], [-4.07, 3.49, 15.34], [-2.48, 0.1, 15.34], [-0.43, 1.11, 16.64], [-1.76, 4.5, 16.64], [-3.94, 5.67, 17.62], [-2.61, 2.28, 17.62], [-4.07, 0.88, 18.92], [-2.48, 4.27, 18.92], [-0.3, 3.29, 18.92], [-1.88, 6.68, 18.92], [-2.61, 2.28, 20.22], [-3.94, 5.67, 20.22], [-1.76, 4.5, 21.19], [-0.43, 1.11, 21.19], [-0.28, 5.94, 22.54], [-1.82, 2.5, 22.45], [-4.13, 3.4, 22.21], [-2.37, 0.19, 22.51], [-0.17, 1.18, 23.64], [-2.47, 4.69, 23.59], [-4.27, 5.82, 24.92], [-3.85, 3.07, 25.51], [-4.64, 1.14, 26.09], [-2.41, 4.87, 25.8], [-1.35, 2.96, 24.95], [-2.46, 0.51, 26.06], [-3.01, 2.9, 28.31], [-4.11, 5.29, 27.43], [-6.06, 4.44, 6.86], [-4.87, 1.04, 6.86], [-4.78, 5.99, 8.14], [-6.16, 2.6, 8.15], [-8.43, 3.41, 8.2], [-6.86, 0.02, 8.2], [-4.82, 1.08, 9.48], [-6.1, 4.47, 9.48], [-8.33, 5.68, 10.46], [-6.97, 2.29, 10.45], [-8.44, 0.84, 11.76], [-6.86, 4.24, 11.76], [-4.67, 3.29, 11.76], [-6.25, 6.68, 11.76], [-6.98, 2.28, 13.07], [-8.31, 5.67, 13.07], [-6.13, 4.5, 14.04], [-4.8, 1.11, 14.04], [-4.66, 5.9, 15.34], [-6.26, 2.51, 15.34], [-8.44, 3.49, 15.34], [-6.85, 0.1, 15.34], [-4.8, 1.11, 16.64], [-6.13, 4.5, 16.64], [-8.31, 5.67, 17.62], [-6.98, 2.28, 17.62], [-8.44, 0.88, 18.92], [-6.85, 4.27, 18.92], [-4.67, 3.29, 18.92], [-6.25, 6.68, 18.92], [-6.98, 2.28, 20.22], [-8.31, 5.67, 20.22], [-6.13, 4.5, 21.19], [-4.8, 1.11, 21.19], [-4.65, 5.72, 22.52], [-6.18, 2.45, 22.48], [-8.52, 3.54, 22.56], [-6.75, 6.72, 22.62], [-4.56, 1.25, 23.8], [-6.02, 4.32, 23.72], [-0.41, 5.61, 24.79], [-6.67, 1.78, 25.03], [-8.69, 1.55, 26.07], [-7.33, 4.24, 26.9], [-5.49, 2.84, 27.48], [-7.04, 0.56, 27.4], [-0.7, 1.18, 28.46], [-0.37, 5.61, 27.51], [-4.86, 4.21, 40.47], [-4.86, 0.81, 40.6], [-3.4, 6.47, 37.81], [-6.31, 5.35, 37.8], [-4.86, 4.2, 35.14], [-4.86, 0.81, 35.14], [-3.42, 6.56, 32.65], [-6.31, 5.39, 32.25], [-4.72, 4.13, 29.09], [-4.94, 0.56, 29.97], [-7.77, 6.47, 40.47], [-7.77, 3.07, 40.6], [-6.31, 1.95, 37.81], [-0.48, 0.83, 37.8], [-7.77, 6.46, 35.14], [-7.77, 3.07, 35.14], [-6.28, 1.96, 32.44], [-0.39, 0.65, 32.45], [-7.92, 6.51, 29.23], [-7.68, 3.24, 30.01], [-1.95, 1.95, 40.47], [-1.94, 5.33, 40.6], [-0.48, 4.21, 37.81], [-3.4, 3.09, 37.8], [-1.94, 1.94, 35.14], [-1.94, 5.33, 35.14], [-0.42, 4.08, 32.59], [-3.45, 3.29, 32.48], [-2.04, 1.94, 29.96], [-1.97, 5.31, 30.24]], "largest_force_eV_per_A": 0.135}, "notes_on_the_results": {"warnings": ["The joined cell has rearranged, moving an atom of F in BiF₃ by 2.9 Å, and another search could end elsewhere.", "The crystals have begun to react or mix, and the values include that. These atoms have lost at least half of their shortest bonds to their own crystal, and are bonded to the other: 2 F of BiF₃ (from Bi to Ho) and 1 Bi of BiF₃ (from F to Tl).", "The comparison with measurements had no search of the whole zone, and took every spin–orbit shift from r²SCAN, so it doesn't test how the edges of BiF₃ are found here."]}, "run_times": ["structure search with the learned potential PET-MAD and D3 (126 atoms): 499 s on 16 vCPUs (AMD EPYC).", "r²SCAN+rVV10 potentials and edges of a bulk crystal in our DFT code (16 atoms): 6 s on 16 vCPUs (AMD EPYC).", "HSE06 band edges of a bulk crystal in our DFT code (16 atoms): 12 s on 16 vCPUs (Intel Xeon).", "r²SCAN+rVV10 relaxation of a slab in our DFT code, 3 runs (30 to 126 atoms): 84 to 1,348 s each on 16 vCPUs (Intel Xeon).", "r²SCAN+rVV10 single point of a slab in our DFT code, 3 runs (30 to 126 atoms): 52 to 718 s each on 16 vCPUs (Intel Xeon).", "HSE06 band edges of BiF₃, at listed points and over the zone, in our DFT code (16 atoms): 13 s on 16 vCPUs (AMD EPYC).", "HSE06 band edges of BiF₃ over the zone, without and with spin–orbit coupling, each started from r²SCAN, in our DFT code (16 atoms): 72 s on 16 vCPUs (Intel Xeon)."]}